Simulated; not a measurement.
{"series": "Adsorption of NHx on amorphous SiO₂ with 4.1 Si–CH₃ per nm²", "what_changes": "the number of H", "about": "These values are gathered from the members' own records, and the series may have further members that aren't given here. A pair of members is compared in the methods that have both. The methods disagree on it if two put it in opposite orders, each by more than any stated margin, and it's otherwise too close to tell if one is within that margin. Signs are counted likewise. A percentage is null where the mean size is within the margin. Agreement between methods doesn't show that they're right.", "quantities": [{"quantity": "adsorption energy, in eV", "methods_and_checks": ["Plane-wave PAW DFT, with one adsorbate in a periodic slab's cell. A learned potential proposed the poses, r²SCAN+rVV10 relaxed the best, and the other functionals took its lowest structure, which they relaxed again on metals and left as it was elsewhere, so another form may be lower in them. Each value is for the lowest structure found in which the adsorbate stays whole, counted from the clean slab and the free adsorbate, and is negative for binding. A member that reacted in every start, or in effect in its lowest structure, is missing. Reactions weren't searched for and no barrier was calculated, so a member with no remark on a lower product may be only metastable too. Members can also differ in their cell, as each one's coverage shows, and unlike surfaces in their slab's thickness and in how fully they're ended."], "members": [{"member": "N", "note": "0.7 per nm²; N bonded to the surface's Si at 1.80 Å, with 1 Si–O bond of the slab opened, reaching below the outermost atoms; the search also met a lower product of a reaction, at -3.63 eV in r²SCAN+rVV10; its class is unchecked against measurements", "r²SCAN+rVV10": -0.88, "rev-vdW-DF2": -1.28, "RPBE-D3": -1.14, "HSE06-D3": -0.96, "ωB97M-V": -0.8}, {"member": "NH2", "note": "0.7 per nm²; no bond to the surface, reaching below the outermost atoms; its class is unchecked against measurements", "r²SCAN+rVV10": -0.36, "rev-vdW-DF2": -0.35, "RPBE-D3": -0.35, "HSE06-D3": -0.37, "ωB97M-V": -0.36}, {"member": "NH3", "note": "0.7 per nm²; hydrogen-bonded, reaching below the outermost atoms; its class is unchecked against measurements", "r²SCAN+rVV10": -0.37, "rev-vdW-DF2": -0.36, "RPBE-D3": -0.37, "HSE06-D3": -0.4, "ωB97M-V": -0.38}], "agreement": {"margin": 0.05, "all methods": {"on_each_member's_sign": {"agree": 3, "disagree": 0}, "on_each_pair's_order": {"agree": 2, "disagree": 0, "too_close_to_tell": 1}}, "rev-vdW-DF2 against r²SCAN+rVV10": {"on_each_member's_sign": {"agree": 3, "disagree": 0}, "on_each_pair's_order": {"agree": 2, "disagree": 0, "too_close_to_tell": 1}, "mean_difference": -0.127, "mean_absolute_difference_as_percent_of_the_mean_size": 26.1, "mean_absolute_difference_in_changes_between_members_as_percent_of_their_mean_size": 78.8}, "RPBE-D3 against r²SCAN+rVV10": {"on_each_member's_sign": {"agree": 3, "disagree": 0}, "on_each_pair's_order": {"agree": 2, "disagree": 0, "too_close_to_tell": 1}, "mean_difference": -0.0833, "mean_absolute_difference_as_percent_of_the_mean_size": 16.8, "mean_absolute_difference_in_changes_between_members_as_percent_of_their_mean_size": 51.9}, "HSE06-D3 against r²SCAN+rVV10": {"on_each_member's_sign": {"agree": 3, "disagree": 0}, "on_each_pair's_order": {"agree": 2, "disagree": 0, "too_close_to_tell": 1}, "mean_difference": -0.04, "mean_absolute_difference_as_percent_of_the_mean_size": 7.5, "mean_absolute_difference_in_changes_between_members_as_percent_of_their_mean_size": 13.5}, "ωB97M-V against r²SCAN+rVV10": {"on_each_member's_sign": {"agree": 3, "disagree": 0}, "on_each_pair's_order": {"agree": 2, "disagree": 0, "too_close_to_tell": 1}, "mean_difference": 0.0233, "mean_absolute_difference_as_percent_of_the_mean_size": 5.6, "mean_absolute_difference_in_changes_between_members_as_percent_of_their_mean_size": 17.3}}}]}